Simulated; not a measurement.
{"material": "Pnma Ni₃B(010) on F-43m BeTe(110)", "family": "metals on semiconductors and insulators", "design": {"substrate": "BeTe", "film": "Ni3B", "fit": 1}, "method": "One abrupt interface between two stoichiometric slabs in vacuum, at 0 K, with the film strained to the substrate. Indices are on the axes of each space group's standard setting. Each crystal was relaxed beforehand in r²SCAN+rVV10 in VASP. The learned potential PET-MAD ranked its faces and endings, and with D3 chose the arrangement, and but for magnetic metals and some other magnets set the film's thinning and inner displacements and each slab's far face, which DFT holds as they are. r²SCAN+rVV10 in our DFT code (PAW, 480 eV, dipole correction) relaxed up to 6 Å on each side of the interface, and the same atoms of each slab alone, for up to three pairs of endings. The values are those of the pair with the highest work of separation less the cost of its two cuts, which is the potential's less what the bare slabs gain in DFT. Band edges are those of the unstrained bulk crystals in HSE06, plus any spin–orbit shift from r²SCAN in VASP, lined up by the atoms' potentials in each slab's middle, and followed to the interface along any field there.", "check_against_measurements": {"summary": "The barriers were compared with published measurements on 249 pairs, whatever face was measured and with a pair's two barriers related by its measured gap, and were 0.45 eV off for electrons and 0.53 for holes (root mean square), with the largest misses on wide gaps. Their differences between two substrates under one metal beat predicting none, though for electrons only narrowly without the gaps of over 5 eV, but those between two metals on one substrate didn't: they were 0.44 eV off against 0.38, though 70% of those measured at 0.2 eV or more had the right sign. The works were compared with those of 62 pairs, mostly from liquid drops on ceramics or glass and then raised by 28% (the median by which the solid metals' calculated surface energies exceed their liquids' measured surface tensions), and were 0.76 J/m² too high on average, most of all on nitrides, SiC and diamond, and their differences were worse than predicting none (1.04 against 0.54 J/m²). The dipole is unchecked. Where two metals' barriers were calculated to differ by 0.65 eV or more, the measured difference was typically a third of that, so a ranking of metals is the calculation's, and may not hold in real contacts. The 25 electron barriers that were calculated at 0.6 eV or less, with 1.5 eV or more for holes, were 0.5 eV too low on average. About a fifth of the library was added after this comparison: most of its magnets, ordered alloys and semimetals, every crystal of over 24 atoms, and those with Pr, Nd or a noble gas. Eleven electron barriers with those metals, seven of them Cr's, were then 0.77 eV off, or 0.43 without Cr on BN, which was 2.2 eV too low. Three more were stopped unfinished.", "properties": {"electron barrier": {"bar": "missed, with an error in a change of substrate of 0.63 eV, against a bar of 0.40 and 1.31 for predicting no change", "least_change_taken_as_resolved": "0.65 eV"}, "hole barrier": {"bar": "missed, with an error in a change of substrate of 0.80 eV, against a bar of 0.40 and 1.71 for predicting no change", "least_change_taken_as_resolved": "0.8 eV"}}, "failed": {"a barrier's change between two metals on one substrate": "an error of 0.44 eV, against a bar of 0.40 and 0.38 for predicting no change", "work of separation": "an error in a change of 1.04 J/m², against a bar of 0.45 and 0.54 for predicting no change"}}, "known_limit": "Against measurements of liquid metals on crystals with a gap, this method's works of separation did worse than predicting no change. They are those of ideal, clean faces, and can be many times the measured ones, above all on diamond, SiC and nitrides. Our DFT code often warns that a k-mesh, which is shifted off Γ, lacks the crystal's symmetry. For 107 bulk crystals with that warning, the HSE06 gaps were within 0.1 eV of VASP's. Its effect on the slabs is untested.", "warnings": ["Nothing tests how far the two crystals would react in time, or whether this interface could be grown. Other faces, endings or oxygen contents can give very different values."], "caution": "Some of these results are doubtful; see the notes after them.", "substrate": {"formula": "BeTe", "space_group": "F-43m", "lattice_lengths_A": [5.645, 5.645, 5.645], "face": "(110)", "cells_in_the_ending": 1, "outer_planes_before_relaxing": "BeTe, BeTe at 2.0 Å", "on_the_relaxed_bare_face": "each element's outermost atom lies at a depth of 0.0 Å for Te and 0.6 Å for Be", "hse06_gap_eV": 2.38, "r2scan_rvv10_gap_without_spin_orbit_coupling_eV": 2.3, "spin_orbit_coupling_included": true, "bare_ionisation_energy_eV": 5.42, "bare_electron_affinity_eV": 3.03}, "film": {"formula": "Ni3B", "space_group": "Pnma", "lattice_lengths_A": [5.139, 6.54, 4.328], "face": "(010)", "cells_in_the_ending": 1, "outer_planes_before_relaxing": "Ni₂, Ni₂ at 0.8 Å, Ni₂B₂ at 2.0 Å", "on_the_relaxed_bare_face": "each element's outermost atom lies at a depth of 0.0 Å for Ni and 1.8 Å for B", "note": "The lattice lengths are the unstrained crystal's, and the bare levels the strained film's.", "bare_work_function_eV": 4.9}, "fit": "4 cells of Ni₃B(010) on 4 of BeTe(110), with [101] along [1-1-2], in 90.1 Å² and 208 atoms; the film is strained by +2.9% and −1.6% in the plane and −0.5% along its normal", "values": {"electron_barrier_eV": 1.46, "hole_barrier_eV": 0.92, "work_of_separation_J_per_m2": 2.28, "shortest_distance_across_A": 2.09, "interface_dipole_eV": 0.41}, "standard_errors": {"work_of_separation_J_per_m2": 0.12, "electron_barrier_eV": 0.12, "hole_barrier_eV": 0.12, "interface_dipole_eV": 0.39, "shortest_distance_across_A": 0.01}, "definitions": {"electron_barrier_eV": "The substrate's conduction edge less the Fermi level.", "hole_barrier_eV": "The Fermi level less the substrate's valence edge.", "work_of_separation_J_per_m2": "The energy to part the interface into two relaxed slabs, with the film still strained.", "shortest_distance_across_A": "The shortest distance between an atom of the substrate and one of the film.", "interface_dipole_eV": "How far joining raises the film's levels against the substrate's, from where a common vacuum level puts them.", "standard_errors": "Rough allowances for tied endings, a field in a slab, charge in r²SCAN's bands or a semimetal's gap on the k-mesh. They aren't statistical, and leave out the method's own error."}, "search": ["the learned potential PET-MAD, with D3's dispersion, relaxed 48 placings of 3 pairs of endings, and has a work of separation of 2.37 J/m² for this one", "BeTe ends, before relaxing and in one cell of its face, in BeTe, BeTe at 2.0 Å", "Ni₃B ends, before relaxing and in one cell of its face, in Ni₂, Ni₂ at 0.8 Å, Ni₂B₂ at 2.0 Å"], "other_endings": ["in the same DFT with Ni₃B ending in Ni₂, Ni₂B₂ at 1.2 Å, Ni₂ at 2.5 Å, which ranks 0.05 J/m² behind: electron barrier 1.70 eV, hole barrier 0.69 eV, dipole −0.37 eV and work of separation 2.04 J/m², with a bare work function of 4.36 eV for Ni₃B and B–Be nearest across (its joined cell's furthest atom, of Be, moved 1.67 Å; less sure, for a rearranged joined cell)", "in the same DFT with Ni₃B ending in Ni₂B₂, Ni₂ at 1.2 Å, Ni₂ at 2.0 Å, which ranks 1.09 J/m² behind: electron barrier 1.42 eV, hole barrier 0.96 eV, dipole +0.69 eV and work of separation 1.18 J/m², with a bare work function of 5.14 eV for Ni₃B and B–Be nearest across (its joined cell's furthest atom, of Be, moved 1.22 Å; less sure, for a rearranged joined cell and the start of a reaction or of mixing)", "another pair of endings ties with the first, in this ranking or in the potential's alone, so its values could have come first"], "bonding": "shortest distance across 2.09 Å (Ni–Be, the film's atom first); contacts within 1.17 times their covalent radii and 0.7 Å of both atoms' shortest: Ni–Be 16.6 per nm² at 2.09–2.48 Å, Ni–Te 17.8 per nm² at 2.38–2.83 Å", "structure": {"cell_A": [[3.992, 5.645, 0.0], [-11.975, 5.645, 0.0], [0.0, 0.0, 44.8]], "symbols": "Be Te Be Te Be Te Be Te Be Te Be Te Be Te Be Te Be Te Be Te Be Te Be Te Be Te Be Te Be Te Be Te Be Te Be Te Be Te Be Te Be Te Be Te Be Te Be Te Be Te Be Te Be Te Be Te Be Te Be Te Be Te Be Te Be Te Be Te Be Te Be Te Be Te Be Te Be Te Be Te Ni Ni B B Ni Ni Ni Ni Ni Ni B B Ni Ni Ni Ni Ni Ni B B Ni Ni Ni Ni Ni Ni B B Ni Ni Ni Ni Ni Ni B B Ni Ni Ni Ni Ni Ni B B Ni Ni Ni Ni Ni Ni B B Ni Ni Ni Ni Ni Ni B B Ni Ni Ni Ni Ni Ni B B Ni Ni Ni Ni Ni Ni B B Ni Ni Ni Ni Ni Ni B B Ni Ni Ni Ni Ni Ni B B Ni Ni Ni Ni Ni Ni B B Ni Ni Ni Ni Ni Ni B B Ni Ni Ni Ni Ni Ni B B Ni Ni Ni Ni Ni Ni B B Ni Ni Ni Ni", "substrate_atoms": 80, "positions_from_the_learned_potential_A": [[-5.98, 8.06, 7.4], [-7.98, 6.95, 6.76], [-7.98, 5.66, 8.84], [-5.98, 9.88, 8.93], [-5.99, 8.46, 10.92], [-7.98, 7.04, 10.89], [-7.98, 5.64, 12.89], [-5.99, 9.88, 12.89], [-5.99, 8.47, 14.88], [-7.98, 7.06, 14.88], [-7.98, 5.64, 16.88], [-5.99, 9.88, 16.88], [-5.99, 8.47, 18.87], [-7.98, 7.06, 18.87], [-8.0, 5.66, 20.88], [-6.0, 9.9, 20.8], [-6.02, 8.39, 22.65], [-8.02, 7.05, 22.91], [-8.67, 6.27, 25.22], [-6.08, 9.91, 24.54], [-1.99, 8.06, 7.4], [-3.99, 6.95, 6.76], [-3.99, 5.66, 8.84], [-5.98, 4.24, 8.93], [-1.99, 8.46, 10.92], [-3.99, 7.04, 10.89], [-3.99, 5.64, 12.89], [-5.99, 4.23, 12.89], [-5.99, 2.82, 14.88], [-3.99, 7.06, 14.88], [-3.99, 5.64, 16.88], [-5.99, 4.23, 16.88], [-5.99, 2.82, 18.87], [-3.99, 7.06, 18.87], [-4.0, 5.65, 20.9], [-5.99, 4.26, 20.9], [-1.98, 8.35, 22.75], [-4.02, 7.07, 22.94], [-3.87, 6.93, 25.49], [-5.65, 3.46, 25.1], [-9.97, 8.06, 7.4], [0.01, 1.3, 6.76], [0.0, 0.01, 8.84], [2.0, 4.24, 8.93], [-9.98, 8.46, 10.92], [0.0, 1.4, 10.89], [0.0, 0.0, 12.89], [2.0, 4.23, 12.89], [2.0, 2.82, 14.88], [0.0, 1.41, 14.88], [-0.0, 0.0, 16.88], [2.0, 4.23, 16.88], [2.0, 2.82, 18.87], [-0.0, 1.41, 18.87], [0.01, 0.03, 20.88], [2.02, 4.25, 20.85], [1.99, 2.83, 22.78], [0.01, 1.43, 22.92], [-11.45, 6.27, 25.32], [2.04, 4.2, 25.0], [-1.99, 2.41, 7.4], [0.01, 6.95, 6.76], [0.0, 5.66, 8.84], [-1.99, 4.24, 8.93], [-1.99, 2.81, 10.92], [0.0, 7.04, 10.89], [-0.0, 5.64, 12.89], [-2.0, 4.23, 12.89], [-2.0, 2.82, 14.88], [0.0, 7.06, 14.88], [0.0, 5.64, 16.88], [-2.0, 4.23, 16.88], [-2.0, 2.82, 18.87], [-0.0, 7.06, 18.87], [0.01, 5.59, 20.78], [-2.0, 4.25, 20.84], [-2.0, 2.75, 22.72], [0.03, 6.99, 22.72], [-0.2, 5.72, 24.73], [-1.94, 4.06, 24.8], [-11.52, 5.93, 38.04], [2.18, 4.21, 37.99], [-8.43, 7.57, 37.86], [0.64, 3.01, 37.88], [-10.08, 7.57, 36.93], [-7.76, 9.16, 36.95], [3.04, 5.45, 36.0], [0.71, 3.88, 35.99], [0.49, 1.47, 34.82], [-9.2, 8.83, 34.82], [1.45, 5.4, 34.79], [-7.64, 10.12, 34.78], [0.72, 3.91, 33.59], [3.04, 5.44, 33.58], [-7.73, 9.16, 32.78], [-10.06, 7.63, 32.78], [-11.49, 5.96, 31.55], [2.19, 4.23, 31.55], [-8.47, 7.67, 31.55], [0.63, 2.93, 31.55], [-10.06, 7.63, 30.32], [-7.73, 9.17, 30.34], [3.07, 5.46, 29.52], [0.73, 3.93, 29.55], [0.48, 1.48, 28.26], [-9.17, 8.91, 28.32], [1.49, 5.38, 28.33], [-7.6, 10.19, 28.25], [0.64, 3.94, 27.15], [3.12, 5.51, 27.04], [-7.74, 9.16, 26.28], [-10.09, 7.71, 26.31], [-5.53, 3.11, 38.04], [-3.81, 7.03, 37.99], [-2.45, 4.75, 37.86], [-5.35, 5.83, 37.88], [-4.1, 4.75, 36.93], [-1.77, 6.34, 36.95], [-2.95, 8.27, 36.0], [-5.28, 6.71, 35.99], [-5.5, 4.3, 34.82], [-3.21, 6.01, 34.82], [-4.53, 8.22, 34.79], [-1.66, 7.3, 34.78], [-5.26, 6.73, 33.59], [-2.94, 8.26, 33.58], [-1.75, 6.33, 32.78], [-4.07, 4.81, 32.78], [-5.5, 3.14, 31.55], [-3.8, 7.06, 31.55], [-2.48, 4.85, 31.55], [-5.36, 5.75, 31.55], [-4.08, 4.81, 30.33], [-1.75, 6.35, 30.34], [-2.94, 8.27, 29.53], [-5.3, 6.72, 29.54], [-5.5, 4.32, 28.26], [-3.23, 6.04, 28.29], [-4.52, 8.14, 28.32], [-1.65, 7.31, 28.33], [-5.34, 6.66, 27.12], [-2.9, 8.2, 27.07], [-1.71, 6.27, 26.23], [-3.97, 4.87, 26.23], [-0.54, 4.52, 38.04], [-2.81, 2.8, 37.99], [2.54, 6.16, 37.86], [-0.36, 7.25, 37.88], [0.89, 6.16, 36.93], [-0.77, 2.1, 36.95], [-1.95, 4.04, 36.0], [-4.28, 2.47, 35.99], [-0.51, 5.71, 34.82], [-2.21, 1.78, 34.82], [-3.54, 3.98, 34.79], [-0.66, 3.07, 34.78], [-4.27, 2.5, 33.59], [-1.94, 4.03, 33.58], [-0.75, 2.1, 32.78], [0.92, 6.22, 32.78], [-0.51, 4.55, 31.55], [-2.8, 2.82, 31.55], [2.51, 6.26, 31.55], [-0.37, 7.16, 31.55], [0.93, 6.22, 30.34], [-0.74, 2.1, 30.34], [-1.94, 4.05, 29.59], [-4.27, 2.51, 29.53], [-0.48, 5.75, 28.33], [-2.23, 1.78, 28.32], [-3.55, 3.99, 28.36], [-0.66, 3.06, 28.39], [-4.27, 2.48, 27.07], [-1.94, 4.04, 27.25], [-0.81, 2.15, 26.28], [0.99, 6.24, 26.36], [-6.53, 7.34, 38.04], [-8.8, 5.62, 37.99], [-3.44, 8.98, 37.86], [-6.35, 10.07, 37.88], [-5.09, 8.98, 36.93], [-6.76, 4.93, 36.95], [-7.94, 6.86, 36.0], [-10.27, 5.3, 35.99], [-6.5, 8.53, 34.82], [-8.2, 4.6, 34.82], [-9.52, 6.81, 34.79], [-6.65, 5.89, 34.78], [-10.25, 5.32, 33.59], [-7.93, 6.85, 33.58], [-6.74, 4.92, 32.78], [-5.07, 9.04, 32.78], [-6.5, 7.37, 31.55], [-8.79, 5.64, 31.55], [-3.48, 9.09, 31.55], [-6.36, 9.99, 31.55], [-5.08, 9.02, 30.34], [-6.74, 4.91, 30.34], [-7.93, 6.87, 29.58], [-10.25, 5.33, 29.51], [-6.5, 8.55, 28.31], [-8.23, 4.56, 28.37], [-9.54, 6.87, 28.34], [-6.72, 5.88, 28.33], [-10.15, 5.41, 27.03], [-7.97, 6.94, 27.16], [-7.05, 4.98, 26.33], [-5.01, 8.89, 26.41]], "relaxed_positions_A": [[-5.98, 8.06, 7.4], [-7.98, 6.95, 6.76], [-7.98, 5.66, 8.84], [-5.98, 9.88, 8.93], [-5.99, 8.46, 10.92], [-7.98, 7.04, 10.89], [-7.98, 5.64, 12.89], [-5.99, 9.88, 12.89], [-5.99, 8.47, 14.88], [-7.98, 7.06, 14.88], [-7.98, 5.64, 16.88], [-5.99, 9.88, 16.88], [-5.99, 8.47, 18.87], [-7.98, 7.06, 18.87], [-8.0, 5.64, 20.89], [-6.0, 9.89, 20.8], [-6.01, 8.35, 22.65], [-8.02, 7.03, 22.91], [-8.7, 6.25, 25.27], [-6.07, 9.89, 24.52], [-1.99, 8.06, 7.4], [-3.99, 6.95, 6.76], [-3.99, 5.66, 8.84], [-5.98, 4.24, 8.93], [-1.99, 8.46, 10.92], [-3.99, 7.04, 10.89], [-3.99, 5.64, 12.89], [-5.99, 4.23, 12.89], [-5.99, 2.82, 14.88], [-3.99, 7.06, 14.88], [-3.99, 5.64, 16.88], [-5.99, 4.23, 16.88], [-5.99, 2.82, 18.87], [-3.99, 7.06, 18.87], [-3.99, 5.64, 20.9], [-5.99, 4.25, 20.9], [-1.98, 8.35, 22.77], [-4.01, 7.04, 22.93], [-3.89, 6.98, 25.51], [-5.65, 3.53, 25.12], [-9.97, 8.06, 7.4], [0.01, 1.3, 6.76], [0.0, 0.01, 8.84], [2.0, 4.24, 8.93], [-9.98, 8.46, 10.92], [0.0, 1.4, 10.89], [0.0, 0.0, 12.89], [2.0, 4.23, 12.89], [2.0, 2.82, 14.88], [0.0, 1.41, 14.88], [0.0, 0.0, 16.88], [2.0, 4.23, 16.88], [2.0, 2.82, 18.87], [0.0, 1.41, 18.87], [0.01, 0.02, 20.89], [2.02, 4.24, 20.85], [1.99, 2.79, 22.77], [0.01, 1.41, 22.93], [-11.44, 6.25, 25.38], [2.07, 4.18, 25.05], [-1.99, 2.41, 7.4], [0.01, 6.95, 6.76], [0.0, 5.66, 8.84], [-1.99, 4.24, 8.93], [-1.99, 2.81, 10.92], [0.0, 7.04, 10.89], [0.0, 5.64, 12.89], [-2.0, 4.23, 12.89], [-2.0, 2.82, 14.88], [0.0, 7.06, 14.88], [0.0, 5.64, 16.88], [-2.0, 4.23, 16.88], [-2.0, 2.82, 18.87], [0.0, 7.06, 18.87], [0.01, 5.58, 20.79], [-2.0, 4.23, 20.85], [-2.0, 2.73, 22.74], [0.02, 6.98, 22.73], [-0.22, 5.74, 24.76], [-1.9, 4.03, 24.83], [-11.51, 5.96, 38.08], [2.18, 4.24, 38.02], [-8.43, 7.6, 37.9], [0.64, 3.04, 37.91], [-10.08, 7.6, 36.97], [-7.75, 9.19, 36.99], [3.05, 5.47, 36.04], [0.72, 3.91, 36.03], [0.5, 1.5, 34.86], [-9.19, 8.86, 34.86], [1.46, 5.42, 34.83], [-7.64, 10.15, 34.82], [0.73, 3.94, 33.62], [3.05, 5.47, 33.62], [-7.73, 9.18, 32.82], [-10.05, 7.66, 32.82], [-11.48, 5.99, 31.59], [2.2, 4.26, 31.59], [-8.46, 7.7, 31.59], [0.63, 2.96, 31.59], [-10.06, 7.66, 30.36], [-7.72, 9.18, 30.37], [3.06, 5.47, 29.56], [0.73, 3.96, 29.56], [0.47, 1.47, 28.31], [-9.18, 8.92, 28.33], [1.48, 5.42, 28.34], [-7.6, 10.21, 28.29], [0.65, 3.99, 27.15], [3.1, 5.51, 27.07], [-7.71, 9.19, 26.27], [-10.12, 7.71, 26.35], [-5.52, 3.13, 38.08], [-3.8, 7.06, 38.02], [-2.44, 4.78, 37.9], [-5.34, 5.86, 37.91], [-4.09, 4.77, 36.97], [-1.76, 6.36, 36.99], [-2.94, 8.3, 36.04], [-5.27, 6.73, 36.03], [-5.49, 4.32, 34.86], [-3.2, 6.04, 34.86], [-4.53, 8.25, 34.83], [-1.65, 7.33, 34.82], [-5.26, 6.76, 33.62], [-2.94, 8.29, 33.62], [-1.74, 6.36, 32.82], [-4.06, 4.83, 32.82], [-5.5, 3.17, 31.59], [-3.79, 7.08, 31.59], [-2.47, 4.88, 31.59], [-5.35, 5.78, 31.59], [-4.07, 4.84, 30.36], [-1.75, 6.37, 30.38], [-2.94, 8.29, 29.56], [-5.3, 6.76, 29.56], [-5.5, 4.35, 28.28], [-3.24, 6.06, 28.33], [-4.52, 8.17, 28.34], [-1.65, 7.32, 28.35], [-5.34, 6.68, 27.14], [-2.89, 8.23, 27.08], [-1.72, 6.29, 26.28], [-3.93, 4.91, 26.24], [-0.53, 4.55, 38.08], [-2.8, 2.82, 38.02], [2.55, 6.19, 37.9], [-0.35, 7.27, 37.91], [0.9, 6.19, 36.97], [-0.76, 2.13, 36.99], [-1.94, 4.06, 36.04], [-4.27, 2.5, 36.03], [-0.5, 5.74, 34.86], [-2.21, 1.8, 34.86], [-3.53, 4.01, 34.83], [-0.65, 3.09, 34.82], [-4.26, 2.53, 33.62], [-1.94, 4.06, 33.62], [-0.74, 2.13, 32.82], [0.93, 6.24, 32.82], [-0.51, 4.58, 31.59], [-2.79, 2.85, 31.59], [2.52, 6.29, 31.59], [-0.36, 7.19, 31.59], [0.93, 6.26, 30.37], [-0.73, 2.12, 30.37], [-1.93, 4.06, 29.62], [-4.29, 2.54, 29.55], [-0.49, 5.77, 28.37], [-2.24, 1.81, 28.36], [-3.55, 4.01, 28.37], [-0.65, 3.07, 28.39], [-4.3, 2.52, 27.1], [-1.93, 4.07, 27.28], [-0.79, 2.16, 26.33], [0.98, 6.29, 26.38], [-6.52, 7.37, 38.08], [-8.79, 5.65, 38.02], [-3.44, 9.01, 37.9], [-6.34, 10.1, 37.91], [-5.09, 9.01, 36.97], [-6.75, 4.95, 36.99], [-7.93, 6.89, 36.04], [-10.26, 5.32, 36.03], [-6.49, 8.56, 34.86], [-8.19, 4.63, 34.86], [-9.52, 6.83, 34.83], [-6.64, 5.92, 34.82], [-10.25, 5.35, 33.62], [-7.92, 6.88, 33.62], [-6.73, 4.95, 32.82], [-5.06, 9.07, 32.82], [-6.49, 7.4, 31.59], [-8.78, 5.67, 31.59], [-3.47, 9.11, 31.59], [-6.35, 10.01, 31.59], [-5.07, 9.05, 30.38], [-6.72, 4.94, 30.37], [-7.94, 6.88, 29.6], [-10.26, 5.35, 29.56], [-6.49, 8.57, 28.33], [-8.24, 4.59, 28.42], [-9.54, 6.88, 28.38], [-6.72, 5.91, 28.35], [-10.16, 5.4, 27.09], [-7.98, 6.98, 27.19], [-7.09, 5.0, 26.38], [-4.99, 8.95, 26.42]], "largest_force_eV_per_A": 0.02}, "notes_on_the_results": {"warnings": ["The joined cell has rearranged, moving an atom of Be in BeTe by 1.5 Å, and another search could end elsewhere."]}, "run_times": ["structure search with the learned potential PET-MAD and D3 (208 atoms): 760 s on 16 vCPUs (AMD EPYC).", "r²SCAN+rVV10 potentials and edges of a bulk crystal in our DFT code (2 atoms): 4 s on 16 vCPUs (AMD EPYC).", "HSE06 band edges of a bulk crystal in our DFT code (2 atoms): 6 s on 16 vCPUs (Intel Xeon).", "r²SCAN+rVV10 relaxation of a slab in our DFT code, 7 runs (80 to 208 atoms): 67 to 1,241 s each on 16 vCPUs (AMD EPYC).", "r²SCAN+rVV10 single point of a slab in our DFT code, 3 runs (208 atoms): 306 to 499 s each on 60 vCPUs (Intel Xeon).", "r²SCAN+rVV10 single point of a slab in our DFT code, 4 runs (80 to 128 atoms): 111 to 332 s each on 16 vCPUs (AMD EPYC)."]}